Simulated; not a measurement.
{"material": "amorphous Al₆₁Si₃₁Sr₈ oxide", "family": "silicate, aluminate and oxynitride glasses", "design": {"Al": 61, "Mg": 0, "Sr": 8, "La": 0, "Y": 0, "Sc": 0, "Ta": 0, "Ti": 0, "nitrogen": 0}, "nominal_atomic_percent": {"Al": 23.33, "Si": 11.86, "Sr": 3.06, "O": 61.76}, "method": "One small cell of this glass, which a learned potential quenched from the melt. r²SCAN in the DFT code relaxed the atoms without spin, in a cell whose volume the potential had set, and HSE06 was run on the result. A gap lies between a cell's highest filled and lowest empty levels at Γ, so tail and defect states count. The formation energy is from the elements' crystals and O₂ and N₂ molecules, with no correction. The quench is many orders of magnitude faster than any real melt's, and the glass has no hydrogen or pores, so a deposited film may be denser or lighter. This composition may crystallise or unmix when it is really melted.", "check_against_measurements": "None of these values has been checked against measurements.", "atoms_in_the_cell": {"Al": 18, "O": 48, "Si": 9, "Sr": 3}, "shows_crystalline_order": false, "formation_energy_ev_per_atom": -3.089, "r2scan_gap_ev": 4.351, "hse06_gap_ev": 5.473, "relaxation": {"converged": true, "steps": 6, "energy_change_ev": -0.07, "largest_force_left_ev_per_angstrom": 0.061}, "structure_from_the_learned_potential": {"cubic_cell_side_angstrom": 10.095, "positions_angstrom": {"Al": [[2.231, 2.585, 5.005], [5.212, 9.992, 0.936], [6.603, 9.817, 5.853], [7.62, 6.634, 6.423], [9.116, 8.978, 5.358], [2.052, 0.946, 9.721], [0.947, 9.273, 7.863], [3.32, 8.266, 9.507], [1.189, 1.897, 2.559], [4.209, 9.859, 4.405], [5.812, 1.313, 2.985], [3.449, 3.043, 1.947], [1.584, 0.014, 4.78], [6.559, 7.596, 9.53], [8.965, 2.038, 5.289], [2.539, 7.192, 3.83], [9.441, 7.873, 9.905], [5.534, 5.454, 7.668]], "O": [[5.755, 0.752, 4.625], [7.011, 2.276, 8.696], [0.612, 1.777, 4.749], [8.12, 2.959, 4.026], [9.221, 5.988, 6.016], [9.493, 6.23, 0.433], [7.945, 4.292, 1.666], [6.886, 6.187, 0.47], [8.877, 2.785, 6.867], [1.441, 6.236, 4.796], [8.272, 0.43, 5.22], [4.838, 1.026, 9.708], [4.162, 6.545, 3.948], [5.056, 2.829, 2.566], [1.267, 0.117, 2.895], [0.103, 7.82, 8.332], [2.822, 6.614, 9.672], [6.487, 6.279, 5.071], [9.616, 5.064, 3.484], [7.878, 8.669, 9.747], [2.492, 3.602, 6.354], [4.423, 0.043, 2.577], [5.942, 0.36, 7.335], [1.998, 7.592, 2.253], [3.038, 1.029, 5.06], [0.561, 9.475, 6.106], [0.51, 0.412, 9.052], [3.524, 4.632, 1.257], [2.573, 4.204, 8.817], [4.341, 6.211, 6.582], [5.206, 8.584, 5.337], [8.477, 4.277, 9.157], [9.815, 2.63, 2.064], [0.005, 8.924, 1.07], [4.925, 5.117, 9.222], [2.338, 3.051, 3.327], [2.623, 8.782, 8.022], [4.692, 2.794, 7.686], [2.542, 9.485, 0.554], [5.037, 8.425, 10.094], [6.692, 0.578, 1.658], [6.867, 4.481, 7.08], [2.51, 1.635, 8.217], [9.521, 7.786, 4.131], [7.734, 8.393, 6.206], [2.737, 8.77, 4.543], [6.619, 6.848, 7.926], [2.26, 1.983, 1.07]], "Si": [[5.563, 1.538, 8.337], [7.839, 3.465, 7.878], [8.917, 3.731, 2.864], [8.231, 5.266, 0.346], [5.02, 6.946, 5.279], [3.459, 5.158, 9.843], [1.439, 8.982, 1.746], [9.92, 6.257, 4.555], [3.077, 3.033, 7.761]], "Sr": [[8.562, 0.916, 0.228], [5.768, 5.212, 2.583], [1.666, 6.168, 7.305]]}}, "structure_relaxed_by_dft": {"cubic_cell_side_angstrom": 10.095, "positions_angstrom": {"Al": [[2.244, 2.58, 5.007], [5.186, 9.983, 0.941], [6.592, 9.83, 5.862], [7.634, 6.662, 6.413], [9.108, 9.004, 5.358], [2.054, 0.938, 9.711], [0.959, 9.285, 7.866], [3.332, 8.28, 9.478], [1.197, 1.895, 2.581], [4.207, 9.839, 4.415], [5.783, 1.286, 2.972], [3.452, 3.045, 1.929], [1.598, 0.004, 4.793], [6.567, 7.583, 9.525], [8.963, 2.061, 5.297], [2.551, 7.18, 3.839], [9.458, 7.871, 9.908], [5.541, 5.426, 7.649]], "O": [[5.739, 0.755, 4.625], [6.98, 2.276, 8.731], [0.613, 1.798, 4.739], [8.149, 3.013, 4.039], [9.228, 6.005, 6.007], [9.486, 6.222, 0.41], [7.956, 4.288, 1.666], [6.879, 6.197, 0.507], [8.863, 2.759, 6.899], [1.442, 6.238, 4.807], [8.265, 0.452, 5.201], [4.802, 1.02, 9.715], [4.179, 6.539, 3.937], [5.059, 2.818, 2.55], [1.287, 0.112, 2.903], [0.136, 7.821, 8.341], [2.827, 6.627, 9.641], [6.506, 6.287, 5.065], [9.63, 5.105, 3.463], [7.89, 8.653, 9.721], [2.493, 3.605, 6.355], [4.411, 0.027, 2.586], [5.934, 0.361, 7.355], [2.011, 7.591, 2.266], [3.04, 1.021, 5.067], [0.553, 9.491, 6.102], [0.503, 0.4, 9.07], [3.537, 4.644, 1.248], [2.592, 4.208, 8.821], [4.35, 6.195, 6.573], [5.208, 8.57, 5.334], [8.426, 4.311, 9.134], [9.837, 2.647, 2.074], [0.003, 8.911, 1.09], [4.947, 5.125, 9.218], [2.358, 3.05, 3.328], [2.65, 8.834, 8.005], [4.672, 2.788, 7.695], [2.533, 9.471, 0.541], [5.045, 8.42, 10.083], [6.671, 0.573, 1.645], [6.826, 4.415, 7.042], [2.471, 1.647, 8.206], [9.519, 7.808, 4.135], [7.741, 8.421, 6.232], [2.736, 8.753, 4.571], [6.649, 6.806, 7.925], [2.256, 1.979, 1.069]], "Si": [[5.541, 1.538, 8.353], [7.797, 3.449, 7.885], [8.944, 3.758, 2.859], [8.217, 5.274, 0.349], [5.033, 6.931, 5.275], [3.479, 5.173, 9.827], [1.446, 8.975, 1.747], [9.927, 6.286, 4.551], [3.062, 3.029, 7.762]], "Sr": [[8.563, 0.866, 0.228], [5.784, 5.195, 2.585], [1.601, 6.132, 7.334]]}}, "run_times": ["a learned potential's quench at 7 K/ps in LAMMPS, 4 melts to a run, 4 runs (397 to 403 atoms): 2,850 to 2,898 s each on 4 vCPUs (Intel Xeon).", "a learned potential's quench of 6 small cells in LAMMPS (78 atoms): 244 s on 4 vCPUs (AMD EPYC).", "r²SCAN relaxation, 6 runs (76 to 79 atoms): 23 to 36 s each on 16 vCPUs (Intel Xeon).", "r²SCAN single point, 6 runs (76 to 79 atoms): 7 to 15 s each on 16 vCPUs (Intel Xeon).", "HSE06 single point, 6 runs (76 to 79 atoms): 20 to 32 s each on 16 vCPUs (AMD EPYC, Intel Xeon)."]}